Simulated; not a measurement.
{"formula": "Cm2(C2O4)3·6H2O", "space_group": "P-1", "property": "magnetic ground state among collinear orders", "method": {"name": "r²SCAN+rVV10", "program": "dft", "known_error": "On compounds of Ce, Yb and the actinides in our tests, it told rightly whether a magnet has a net moment or is an antiferromagnet in 29 of 41, and gave moments to 30 of 43 that have no magnetic order."}, "notes": ["The formula unit of a net moment is CmH₆C₃O₉.", "The moments are spins alone, and a site's is that within a sphere whose radius is about 0.4 of its atom's shortest bond.", "The values with spin–orbit coupling rest on a further run, with no atom moved and the spins started along c. All the others leave it out.", "Nearly all the compounds of Cm from which the hull is built are copies of like elements' compounds, so a missing competing phase is likelier than usual.", "The gap in r²SCAN+rVV10 is typically 20 to 30% too narrow, by our tests.", "With spin–orbit coupling a gap in r²SCAN+rVV10 is usually too narrow, so it needn't be nearer the real one than the gap without."], "caution": "Some of these results are doubtful; see the notes after them.", "values": {"magnetic_order": "antiferromagnetic", "kind_of_order_is_decided_in_this_method": false, "net_moment_μB_per_formula_unit": 0.0, "site_moments_μB": {"Cm": [6.52, -6.52]}, "with_spin_orbit": {"sizes_of_spin_moments_μB": {"Cm": 6.34}}, "without_it_on_the_same_k_points": {"sizes_of_spin_moments_μB": {"Cm": 6.52}}, "list_of_orders": [{"order": "spins opposed in none of the Cm–Cm pairs at 4.28 Å, all at 5.96 Å and none at 6.18 Å", "energy_meV_per_magnetic_atom": -0.4}, {"order": "spins opposed in all of the Cm–Cm pairs at 4.28 Å, all at 5.96 Å and all at 6.18 Å", "energy_meV_per_magnetic_atom": -0.4}, {"order": "the ground state's order (spins opposed in all of the Cm–Cm pairs at 4.28 Å, none at 5.96 Å and all at 6.18 Å)", "energy_meV_per_magnetic_atom": -0.4}, {"order": "spins opposed in none of the Cm–Cm pairs at 4.28 Å, all at 5.96 Å and all at 6.18 Å", "energy_meV_per_magnetic_atom": -0.4}, {"order": "parallel spins", "energy_meV_per_magnetic_atom": 0}]}, "structure": {"cell": {"a": 5.962, "b": 7.454, "c": 8.784, "alpha": 98.02, "beta": 99.66, "gamma": 96.1}, "sites": [["Cm", "2i", 0.0096, 0.3134, 0.2935], ["H", "2i", 0.0401, 0.3633, 0.8781], ["H", "2i", 0.2112, 0.6865, 0.2165], ["H", "2i", 0.3556, 0.7446, 0.0082], ["H", "2i", 0.3838, 0.9619, 0.287], ["H", "2i", 0.4157, 0.0932, 0.7971], ["H", "2i", 0.4568, 0.6453, 0.8686], ["C", "2i", 0.0822, 0.0656, 0.9678], ["C", "2i", 0.1215, 0.9814, 0.4869], ["C", "2i", 0.4458, 0.5252, 0.5722], ["O", "2i", 0.0647, 0.6113, 0.2113], ["O", "2i", 0.1328, 0.2263, 0.0405], ["O", "2i", 0.15, 0.0026, 0.8465], ["O", "2i", 0.2023, 0.8528, 0.5443], ["O", "2i", 0.2194, 0.0848, 0.4091], ["O", "2i", 0.2306, 0.4892, 0.5551], ["O", "2i", 0.3167, 0.6578, 0.9109], ["O", "2i", 0.4218, 0.8733, 0.2047], ["O", "2i", 0.4206, 0.4023, 0.3046]], "relaxed_in": "r²SCAN+rVV10", "starting_structure": "a guess, made by putting other elements into another crystal's structure, with its cell estimated from like compounds, by learned potentials and a fit to DFT's volumes"}, "ground_state": {"method": "r²SCAN+rVV10", "program": "dft", "energy_above_hull_meV_per_atom": 27}, "notes_on_the_results": {"notes": ["By their coarse meshes of k-points, the list's energies can be several meV off.", "The lowest orders that were compared lie within 1 meV per magnetic atom of each other, so in this method the crystal would order only below about 10 K, if at all, unless other pairs of spins couple more strongly.", "The magnetic order is undecided, since the lowest states are too close to rank with confidence. One of them has a net moment of 7.0 μB per formula unit, and the values are for another. Spins are opposed in all of the Cm–Cm pairs at 4.28 Å and in none at 5.96 Å. The spins form alternating (001) layers, 3.5 to 5.0 Å apart.", "This is the lowest state found from 16 collinear starts. The list's distances and energies, per Cm, are from rougher runs with fewer k-points, on the structure relaxed from parallel spins. With the full k-points, and relaxed only where that promised a gain, this state lies 0.4 meV per Cm below parallel spins. Relaxing this order promised next to no gain, so its structure is the one to which the parallel start relaxed. The gap depends on the order: in r²SCAN+rVV10 and on the same k-points, another state, with a net moment of 7.0 μB per formula unit, has a gap that is 0.10 eV narrower. The list leaves out further states, from −0.3 up."]}}